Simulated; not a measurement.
{"formula": "Cs2HgS2", "space_group": "Pbam", "property": "band gap", "method": {"name": "HSE06, without phonons or spin–orbit coupling, but for the values that name the coupling", "program": "dft", "known_error": "In our tests on 150 semiconductors to which it gave 1 to 4 eV, HSE06 missed the measured gap by 0.3 eV on average, and was up to about 1 eV too narrow in ionic ones."}, "notes": ["HSE06's band edges were sought on its k-mesh, at points where the ground state's bands lie at or near their edges, and where its own levels pointed to a narrower gap. So a place that symmetry doesn't fix is usually taken from those bands, and is only rough.", "The change that spin–orbit coupling makes to the gap is from HSE06 made self-consistent with it.", "Coordinates of k are in the reciprocal axes of the conventional cell."], "structure": {"cell": {"a": 7.926, "b": 10.108, "c": 4.529}, "sites": [["Cs", "4g", 0.1044, 0.3325, 0], ["Hg", "2b", 0, 0, 0.5], ["S", "4h", 0.2336, 0.5925, 0.5]], "relaxed_in": "r²SCAN+rVV10", "starting_structure": "a guess, made by putting other elements into another crystal's structure, and relaxing or resizing it with learned potentials"}, "values": {"band_gap_eV": 3.29, "gap_type": "indirect", "valence_top_at": "near k = (0.4, 0, 0)", "conduction_bottom_at": "Γ", "least_direct_gap_eV": 3.34, "least_direct_gap_at": "Γ", "band_gap_with_spin_orbit_eV": 3.29, "least_direct_gap_with_spin_orbit_eV": 3.36}, "ground_state": {"method": "r²SCAN+rVV10", "program": "dft", "energy_above_hull_meV_per_atom": 0, "band_gap_eV": 2.6, "band_gap_with_spin_orbit_eV": 2.6, "magnetic_order": "none"}, "run_times": {"this_property": ["HSE06 single point with band energies, 2 runs (10 atoms): 11 s (18 k-points, bands at 1 k-point) and 31 s (45 k-points, bands at 11 k-points) on 16 vCPUs (Intel Xeon).", "HSE06+SOC single point with band energies (10 atoms, 18 k-points, bands at 1 k-point): 1.7 min on 16 vCPUs (Intel Xeon).", "Together these used 38 vCPU-minutes."]}}